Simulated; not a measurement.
{"film": "amorphous Ga₂O₃", "defect": "one H in an oxygen vacancy", "series": "Single H atoms in oxygen vacancies in amorphous Ga₂O₃, from site to site", "method": "Plane-wave PAW DFT in our DFT code, at the one k-point (¼, ¼, ¼) and at the film's own fixed lattice. r²SCAN found the structures, with the middle of a smooth cutoff at 330 eV in the searches and then at 540 eV. HSE06, DD-PBE0 and HISS are single points at those structures, at 510 eV. DD-PBE0 has 1/ε∞ = 0.307 of exact exchange, by the film's calculated ε∞, and HISS is a double range-separated hybrid. An even number of electrons was relaxed without spin, and then tested for a lower magnetic state in r²SCAN, but in the hybrids only at saddles with a narrow gap. \"HSE06, relaxed\" is no single point, but has each structure converged again in HSE06. At each charge DFT relaxed starting structures about the site, and for a full shell that stayed there a learned potential proposed more. The lowest form at the site was taken, which needn't be the lowest in the cell. Where hops were searched, it then settled, step by step, into any lower minimum that it reaches with its electrons kept, either over less than 0.2 eV or, if that minimum is no hop away, by a way no higher than its lowest hop. Values are for the settled form unless they say otherwise. Only forms with the H on metal were searched, and a hydroxyl beside trapped electrons may lie lower. Further electrons count as the defect's if a metal within 4.2 Å of the H has a good share of them, so their trap may be a new bond beside it. Some starts at −1 moved metals or an O by 1 to 3 Å to make room for one, and how fast such a form arises is unknown. The learned potential followed up only the first round of those starts, and only where that gave a new or lower form. A hop moves an O or H by over 1.5 Å to another site, or changes what an H is bonded to. It keeps any trapped electrons at every minimum and saddle on its way, and in r²SCAN has a barrier back of at least 0.15 eV. Its barrier is r²SCAN's highest saddle over the start, with no zero-point energy or correction for images. Where it has several, those within 0.1 eV of that one were tested too, and some lower ones, as where its prefactor is large. Its rate adds the waiting time over any of them that lengthens the wait by a quarter or more in some method. An untested one may still be the slowest. A rate is along that one way, and counts no time in any minimum but the start. A hop's end may fall further. A single hop may be undone, so these aren't the activation energies of diffusion. Climbing-image nudged elastic bands (NEBs) ran towards the likeliest neighbouring minima. A saddle was sought at each hump, and any that converged was relaxed down both sides, until saddles, or NEBs with no hump, joined the two ends, or a few rounds had run. The lowest hops found are given, with each sort of end in turn. Rates are from harmonic transition-state theory with quantum modes and no thermal expansion, times Skodje and Truhlar's tunnelling factor for a parabolic barrier. A prefactor is one saddle's rate divided by exp(−barrier/kT), so it includes the zero-point energy, which the barrier leaves out. Every method's rate has r²SCAN's prefactor, in which any other mode within 15 cm⁻¹ of zero counts as 15. The modes are the whole cell's, at the lower cutoff. Structures and charges are r²SCAN's. In, Ga and Zn count as bonded to O within 2.65, 2.35 and 2.5 Å, and to H within 2.45, 2.2 and 2.25. A bond to O is broken or made if it passes that by 0.15 Å on both sides. Coordinates are in Å from the O, the vacant site, the H or the middle of two H.", "film's_making": "The film is modelled by 8 cubic, periodic and stoichiometric cells of 180 atoms, with no surface and no hydrogen of their own. A learned potential cooled each from a melt, at 10 K/ps from 1,900 to 700 K, at no pressure. r²SCAN relaxed the cells to zero pressure, though a cube keeps a shear stress of about 1 GPa, and aged them: it put a vacancy (neutral, and +2) or a proton at each O, or a hydride beside each metal atom, relaxed, undid that and relaxed again, and kept any form that was over 0.04 eV lower with no O–O or metal–metal bond. A wider search can still find lower ones. A sputtered or ALD film isn't made so, and its structure may differ.", "known_errors": "At 34 sites r²SCAN's search was repeated with twice the effort and another seed. Of their 50 lowest barriers, 37 stayed within 0.05 eV. The rest moved by a median of 24%, and three several-fold, mostly as the defect began in another form. At the full cutoff and with opposite finite differences, 12 hops' r²SCAN prefactors moved by 0.08 of a decade (root mean square; 20%), but the harmonic approximation itself wasn't tested. Converged again in cells eight times as large, in r²SCAN at the lower cutoff, 61 barriers moved by 0.10 eV (root mean square; 12% of their mean), and most where the defect rearranges the film widely. Nine more had saddles whose filled level lay over r²SCAN's conduction edge or within 0.3 eV of it, and at least four of those ionised. Even with their electrons kept at the defect, the nine fell by 25% on average (17% in HSE06 at those structures), and two by over 75%. At the same structures, 31 r²SCAN barriers differed in VASP by 0.05 eV (root mean square; 6%). Against the RPA at the same structures, 36 barriers of defects with H were on average 12% lower in r²SCAN, and 7 to 8% in HSE06 and DD-PBE0, while HISS's scattered by 12%. For 24 of bare vacancies, the root mean square difference was 5% in HSE06 and DD-PBE0, 10% in r²SCAN and 14% in HISS.", "lab_check": "We found no measured barrier or rate that is known to be this defect's, so these values are unchecked. Models of films' anneals and transistors' drift that were built on like calculations have missed their tests against measurements.", "cell": {"atoms": "Ga72 O108", "side_Å": 12.88, "film's_density_g/cm³": 5.26}, "site": "cell 2, site 154 (Ga3), an O that was chosen at random, apart from its cell's others", "charges": [{"charge": "+1", "start": {"vacant_O_site_in_the_perfect_film": {"its_metals_(and_how_many_O_each_has)": "Ga at 1.85 Å (5 O), Ga at 1.85 Å (5 O), Ga at 1.96 Å (5 O)", "Bader_charge_e": -1.33, "electron's_potential_energy_over_the_mean_at_O_eV": 0.39}, "hydrogen_is": "H on metal", "hydrogen": [{"nearest_O_Å": 2.488, "its_metals": "Ga at 1.74 Å (4 O), Ga at 1.77 Å (4 O)", "Bader_charge_e": -0.49}]}, "search": "36 relaxations at neighbouring places, 20 NEBs and 20 saddles", "hops": [{"hop": "from H on metal to a hydroxyl", "saddles_on_the_way": 1, "H_moves_Å": [3.29], "film's_change": {"furthest_move": "Ga by 0.70 Å", "move_over_0.5_Å": "2 Ga", "bonds_broken": "2 Ga–O"}, "saddle": {"its_unstable_mode_moves_most": "H", "hydrogen": [{"nearest_O_Å": 1.512, "its_metals": "Ga at 1.85 Å (3 O), Ga at 2.00 Å (4 O)", "Bader_charge_e": 0.0}], "atoms_within_3.5_Å_of_the_moving_H_xyz": "H 0.00 0.00 0.00; O -0.90 1.12 0.46; Ga 0.93 -1.36 0.85; Ga 0.70 -0.57 -1.79; Ga -1.75 -0.13 1.46; O -0.07 -0.66 2.21; O -0.93 0.36 -2.10; O 1.94 0.83 -1.21; O 1.62 1.32 1.51; O -2.25 -1.56 0.42; Ga -1.73 1.99 -1.09; Ga 0.48 2.66 0.96; O -0.58 -2.19 -1.97; Ga 3.03 0.65 0.26; O 2.75 -1.00 1.08; O 0.08 3.03 -0.84; O 0.24 -3.14 0.96; Ga -1.02 -3.13 -0.41; Ga 1.38 2.41 -1.94", "imaginary_wavenumber_cm⁻¹": 1226}, "end": {"hydrogen_is": "a hydroxyl", "hydrogen": [{"nearest_O_Å": 0.983, "next_O_Å": 1.8, "between_those_O_Å": 2.69, "nearest_O's_metals": "Ga at 1.82 Å (4 O), Ga at 1.96 Å (6 O)", "Bader_charge_e": 0.61}], "trapped_electrons": {"of_the_highest_filled_level": "Ga with 3 O has 25% (and gains 0.75 e), Ga with 4 O has 19% (and gains 0.51 e)", "closest_of_those_metals": "Ga–Ga at 2.55 Å, against 3.49 in the perfect film"}}, "end_over_the_start_eV": {"r²SCAN": 0.47, "HSE06": 0.38, "DD-PBE0": 0.4, "HISS": 0.44, "HSE06, relaxed": 0.38}, "barrier_eV": {"r²SCAN": 2.14, "HSE06": 2.18, "DD-PBE0": 2.25, "HISS": 2.38, "HSE06, relaxed": 2.18}, "barrier's_range_across_methods": {"eV": 0.24, "percent_of_their_mean": 11}, "zero-point_change_eV": -0.04, "rates": {"100 °C": {"prefactor_THz": 110.0, "log10_of_the_rate_per_second": {"r²SCAN": -14.9, "HSE06": -15.4, "DD-PBE0": -16.3, "HISS": -18.1, "HSE06, relaxed": -15.4}, "range_in_decades": 3.2, "H's_rate_over_D's": 3.2}, "250 °C": {"prefactor_THz": 48.0, "log10_of_the_rate_per_second": {"r²SCAN": -7.0, "HSE06": -7.3, "DD-PBE0": -8.0, "HISS": -9.2, "HSE06, relaxed": -7.3}, "range_in_decades": 2.3, "H's_rate_over_D's": 2.0}, "400 °C": {"prefactor_THz": 36.0, "log10_of_the_rate_per_second": {"r²SCAN": -2.5, "HSE06": -2.8, "DD-PBE0": -3.3, "HISS": -4.3, "HSE06, relaxed": -2.8}, "range_in_decades": 1.8, "H's_rate_over_D's": 1.7}}}, {"hop": "from H on metal to a hydroxyl", "saddles_on_the_way": 2, "H_moves_Å": [2.89], "film's_change": {"furthest_move": "O by 1.58 Å", "move_over_0.5_Å": "5 O and 3 Ga", "bonds_broken": "5 Ga–O", "bonds_made": "1 Ga–O"}, "saddle": {"its_unstable_mode_moves_most": "H", "hydrogen": [{"nearest_O_Å": 1.448, "next_O_Å": 2.51, "between_those_O_Å": 2.98, "nearest_O's_metals": "Ga at 1.80 Å (4 O), Ga at 1.87 Å (4 O)", "its_metals": "Ga at 1.92 Å (4 O)", "Bader_charge_e": 0.04}], "atoms_within_3.5_Å_of_the_moving_H_xyz": "H 0.00 0.00 0.00; O 0.36 -0.86 -1.11; Ga -0.94 1.65 -0.27; Ga -0.33 0.31 2.47; O -2.43 0.07 -0.62; O -0.16 1.58 -2.01; Ga -0.24 -0.12 -2.71; Ga 1.31 -2.38 -1.32; O -1.54 -1.15 2.35; Ga -2.76 -0.85 0.97; O 1.13 1.47 2.52; O 0.03 3.21 0.33; O -2.29 -2.42 -0.04; O 3.37 0.29 -0.72", "imaginary_wavenumber_cm⁻¹": 1369}, "end": {"hydrogen_is": "a hydroxyl", "hydrogen": [{"nearest_O_Å": 0.98, "next_O_Å": 2.0, "between_those_O_Å": 2.88, "nearest_O's_metals": "Ga at 1.84 Å (4 O), Ga at 1.93 Å (4 O)", "Bader_charge_e": 0.63}], "trapped_electrons": {"of_the_highest_filled_level": "Ga with 3 O has 24% (and gains 0.74 e), Ga with 4 O has 19% (and gains 0.52 e)", "closest_of_those_metals": "Ga–Ga at 2.50 Å, against 3.49 in the perfect film"}}, "end_over_the_start_eV": {"r²SCAN": 0.48, "HSE06": 0.29, "DD-PBE0": 0.24, "HISS": 0.15, "HSE06, relaxed": 0.28}, "barrier_eV": {"r²SCAN": 2.26, "HSE06": 2.21, "DD-PBE0": 2.27, "HISS": 2.34, "HSE06, relaxed": 2.21}, "barrier's_range_across_methods": {"eV": 0.13, "percent_of_their_mean": 6}, "zero-point_change_eV": -0.04, "rates": {"100 °C": {"prefactor_THz": 300.0, "log10_of_the_rate_per_second": {"r²SCAN": -16.1, "HSE06": -15.4, "DD-PBE0": -16.2, "HISS": -17.1, "HSE06, relaxed": -15.4}, "range_in_decades": 1.7, "H's_rate_over_D's": 5.4}, "250 °C": {"prefactor_THz": 88.0, "log10_of_the_rate_per_second": {"r²SCAN": -7.8, "HSE06": -7.4, "DD-PBE0": -7.9, "HISS": -8.6, "HSE06, relaxed": -7.3}, "range_in_decades": 1.2, "H's_rate_over_D's": 2.4}, "400 °C": {"prefactor_THz": 59.0, "log10_of_the_rate_per_second": {"r²SCAN": -3.2, "HSE06": -2.8, "DD-PBE0": -3.2, "HISS": -3.7, "HSE06, relaxed": -2.8}, "range_in_decades": 1.0, "H's_rate_over_D's": 1.9}}}, {"hop": "H moves among the metals", "saddles_on_the_way": 1, "H_moves_Å": [2.79], "film's_change": {"furthest_move": "Ga by 0.98 Å", "move_over_0.5_Å": "1 Ga", "bonds_broken": "1 Ga–O"}, "saddle": {"its_unstable_mode_moves_most": "H", "hydrogen": [{"nearest_O_Å": 2.547, "its_metals": "Ga at 2.17 Å (4 O)", "Bader_charge_e": -0.48}], "atoms_within_3.5_Å_of_the_moving_H_xyz": "H 0.00 0.00 0.00; Ga -1.10 1.87 -0.20; Ga 1.15 -1.98 -1.04; O -2.49 0.51 -0.08; O -0.19 1.79 -1.83; Ga -0.27 0.17 -2.65; O 1.36 -0.79 -2.40; O -2.39 -2.01 0.45; O -1.72 -0.95 -2.54; O 3.14 0.48 -0.42; Ga -2.93 -0.44 1.47; O -0.17 3.28 0.66; O -1.71 -0.73 2.86; O 2.34 -2.49 0.21; O 0.88 1.70 2.90; Ga -2.95 -1.37 -1.21", "imaginary_wavenumber_cm⁻¹": 797}, "end": {"hydrogen_is": "H on metal", "hydrogen": [{"nearest_O_Å": 2.622, "its_metals": "Ga at 1.55 Å (3 O)", "Bader_charge_e": -0.39}]}, "end_over_the_start_eV": {"r²SCAN": 0.61, "HSE06": 0.62, "DD-PBE0": 0.63, "HISS": 0.66, "HSE06, relaxed": 0.62}, "barrier_eV": {"r²SCAN": 2.3, "HSE06": 2.36, "DD-PBE0": 2.43, "HISS": 2.57, "HSE06, relaxed": 2.36}, "barrier's_range_across_methods": {"eV": 0.27, "percent_of_their_mean": 11}, "zero-point_change_eV": -0.13, "rates": {"100 °C": {"prefactor_THz": 1500.0, "log10_of_the_rate_per_second": {"r²SCAN": -15.9, "HSE06": -16.7, "DD-PBE0": -17.6, "HISS": -19.5, "HSE06, relaxed": -16.7}, "range_in_decades": 3.7, "H's_rate_over_D's": 2.9}, "250 °C": {"prefactor_THz": 600.0, "log10_of_the_rate_per_second": {"r²SCAN": -7.4, "HSE06": -7.9, "DD-PBE0": -8.6, "HISS": -10.0, "HSE06, relaxed": -7.9}, "range_in_decades": 2.6, "H's_rate_over_D's": 2.1}, "400 °C": {"prefactor_THz": 410.0, "log10_of_the_rate_per_second": {"r²SCAN": -2.6, "HSE06": -3.1, "DD-PBE0": -3.6, "HISS": -4.6, "HSE06, relaxed": -3.0}, "range_in_decades": 2.0, "H's_rate_over_D's": 1.8}}}]}], "note_on_the_runs": "A run of rough relaxations has up to four, with the time of all and the steps of the longest.", "run_times": ["rough r²SCAN relaxations of a search, in our DFT code, 9 runs (180 atoms): 319 to 679 s each on 8 vCPUs (AMD EPYC).", "rough r²SCAN bands, with their saddles and descents, in our DFT code, 20 runs (180 atoms): 156 to 1,041 s each on 8 vCPUs (AMD EPYC, Intel Xeon).", "r²SCAN saddle search and single point, in our DFT code, 3 runs (180 atoms): 298 to 361 s each on 8 vCPUs (AMD EPYC).", "single points in HSE06, DD-PBE0, HISS, with the search for lower states, in our DFT code, 6 runs (180 atoms): 37 to 52 s each on one H200.", "HSE06 saddle search and single point, in our DFT code, 3 runs (180 atoms): 23 to 32 s each on one H200.", "r²SCAN relaxation and single point, in our DFT code, 3 runs (180 atoms): 246 to 328 s each on 8 vCPUs (AMD EPYC).", "HSE06 relaxation and single point, in our DFT code, 3 runs (180 atoms): 20 to 34 s each on one H200.", "the whole cell's rough r²SCAN force constants, by finite differences, in our DFT code, 4 runs (180 atoms): 167 to 201 s each on one H200."]}